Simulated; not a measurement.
{"series": "Selective deposition: MoF₆ [molybdenum hexafluoride] on a layer of hexyne [3-hexyne] on each surface", "what_changes": "the surface", "about": "These values are gathered from the members' own records, and the series may have further members that aren't given here. A pair of members is compared in the methods that have both. The methods disagree on it if two put it in opposite orders, each by more than any stated margin, and it's otherwise too close to tell if one is within that margin. Signs are counted likewise. A percentage is null where the mean size is within the margin. Agreement between methods doesn't show that they're right.", "quantities": [{"quantity": "the whole precursor's adsorption energy on the full layer, in eV", "methods_and_checks": ["Plane-wave PAW DFT on slabs in the DFT code. Learned potentials proposed the structures, r²SCAN+rVV10 converged them, and any other method is a single point on those. Energies have no zero-point terms. Each member has the fastest of its searched reactions, by transition-state theory at 250 °C and 10 Pa, so the sort can change along the series. A product can fall back until its by-product leaves, or until a further step uses it up, which is assumed to take a second. An H atom that splits off an arriving molecule on a metal is assumed not to return. The layer is one packing in a small periodic cell, on an ideal slab, and a missing molecule repeats in every cell. A real layer has a range of gaps, and boundaries and dirt, and can spread aside to make room. A co-reactant can also change it, as by hydrolysing a silane's remaining ligands. So these numbers don't say whether a real film grows. No barrier in a layer has been checked against a measurement. Forty cases on layers were searched again, from another seed and with twice the effort. In r²SCAN+rVV10, 76 bound states moved by 0.06 eV on average (5% of the binding), and three were lower by 0.2 to 0.9 eV. 126 reactions' tops moved by 0.15 eV (13% of their mean distance from the gas's level): 12 were lower by 0.2 to 1.3 eV, and 14 higher by 0.2 to 1.0. So the fastest rate at 250 °C moved over a hundredfold on 17 of 75 faces. Both searches share their potentials and their rules for sites, and can miss the same path. These are calculated steps on ideal slabs, and no forecast of whether or where a film grows, even where the methods agree. A rule that we built on such steps called 22 of 50 published cases of selective deposition rightly (44%), where always saying “no selectivity” gets 25."], "members": [{"member": "bare Mo(110)", "note": "It binds more strongly beyond a barrier to its entry. It's held by a transfer of charge, with no bond, and so this depends on its coverage.", "r²SCAN+rVV10": -1.5, "rev-vdW-DF2": -1.21, "optB88-vdW": -1.42}, {"member": "bare TiN(100)", "r²SCAN+rVV10": -4.06, "rev-vdW-DF2": -2.75, "optB88-vdW": -3.24}, {"member": "bare W(110)", "note": "It's held by a transfer of charge, with no bond, and so this depends on its coverage.", "r²SCAN+rVV10": -1.33, "rev-vdW-DF2": -1.1, "optB88-vdW": -1.3}], "agreement": {"margin": 0.1, "all methods": {"on_each_member's_sign": {"agree": 3, "disagree": 0}, "on_each_pair's_order": {"agree": 3, "disagree": 0}}, "rev-vdW-DF2 against r²SCAN+rVV10": {"on_each_member's_sign": {"agree": 3, "disagree": 0}, "on_each_pair's_order": {"agree": 3, "disagree": 0}, "mean_difference": 0.61, "mean_absolute_difference_as_percent_of_the_mean_size": 26.6, "mean_absolute_difference_in_changes_between_members_as_percent_of_their_mean_size": 39.6}, "optB88-vdW against r²SCAN+rVV10": {"on_each_member's_sign": {"agree": 3, "disagree": 0}, "on_each_pair's_order": {"agree": 3, "disagree": 0}, "mean_difference": 0.31, "mean_absolute_difference_as_percent_of_the_mean_size": 13.5, "mean_absolute_difference_in_changes_between_members_as_percent_of_their_mean_size": 28.9}}}, {"quantity": "the energy of the fastest reaction's top on the full layer, from the reactants, in eV", "methods_and_checks": ["Plane-wave PAW DFT on slabs in the DFT code. Learned potentials proposed the structures, r²SCAN+rVV10 converged them, and any other method is a single point on those. Energies have no zero-point terms. Each member has the fastest of its searched reactions, by transition-state theory at 250 °C and 10 Pa, so the sort can change along the series. A product can fall back until its by-product leaves, or until a further step uses it up, which is assumed to take a second. An H atom that splits off an arriving molecule on a metal is assumed not to return. The layer is one packing in a small periodic cell, on an ideal slab, and a missing molecule repeats in every cell. A real layer has a range of gaps, and boundaries and dirt, and can spread aside to make room. A co-reactant can also change it, as by hydrolysing a silane's remaining ligands. So these numbers don't say whether a real film grows. No barrier in a layer has been checked against a measurement. Forty cases on layers were searched again, from another seed and with twice the effort. In r²SCAN+rVV10, 76 bound states moved by 0.06 eV on average (5% of the binding), and three were lower by 0.2 to 0.9 eV. 126 reactions' tops moved by 0.15 eV (13% of their mean distance from the gas's level): 12 were lower by 0.2 to 1.3 eV, and 14 higher by 0.2 to 1.0. So the fastest rate at 250 °C moved over a hundredfold on 17 of 75 faces. Both searches share their potentials and their rules for sites, and can miss the same path. These are calculated steps on ideal slabs, and no forecast of whether or where a film grows, even where the methods agree. A rule that we built on such steps called 22 of 50 published cases of selective deposition rightly (44%), where always saying “no selectivity” gets 25."], "members": [{"member": "bare Mo(110)", "note": "MoF₆ → MoF₅* + F*. Its top is a constrained structure, and no saddle.", "r²SCAN+rVV10": -0.83, "rev-vdW-DF2": -0.25, "optB88-vdW": -0.52}, {"member": "bare TiN(100)", "note": "MoF₆ → MoF₅* + F*. It rises to its products."}, {"member": "bare W(110)", "note": "MoF₆ → MoF₅* + F*. Its top is a constrained structure, and no saddle. Its product has a MoF₅ with no bond to the face or the layer. Whether that would stay wasn't calculated. The single point of the reaction's top lies 0.53 eV below the run that made its structure, so the two are probably in different electronic states.", "r²SCAN+rVV10": -0.99, "rev-vdW-DF2": -0.39, "optB88-vdW": -0.66}], "agreement": {"margin": 0.1, "all methods": {"on_each_member's_sign": {"agree": 2, "disagree": 0}, "on_each_pair's_order": {"agree": 1, "disagree": 0}}, "rev-vdW-DF2 against r²SCAN+rVV10": {"on_each_member's_sign": {"agree": 2, "disagree": 0}, "on_each_pair's_order": {"agree": 1, "disagree": 0}, "mean_difference": 0.59, "mean_absolute_difference_as_percent_of_the_mean_size": 64.8, "mean_absolute_difference_in_changes_between_members_as_percent_of_their_mean_size": 12.5}, "optB88-vdW against r²SCAN+rVV10": {"on_each_member's_sign": {"agree": 2, "disagree": 0}, "on_each_pair's_order": {"agree": 1, "disagree": 0}, "mean_difference": 0.32, "mean_absolute_difference_as_percent_of_the_mean_size": 35.2, "mean_absolute_difference_in_changes_between_members_as_percent_of_their_mean_size": 12.5}}}, {"quantity": "the whole precursor's adsorption energy on the layer with one molecule missing, in eV", "methods_and_checks": ["Plane-wave PAW DFT on slabs in the DFT code. Learned potentials proposed the structures, r²SCAN+rVV10 converged them, and any other method is a single point on those. Energies have no zero-point terms. Each member has the fastest of its searched reactions, by transition-state theory at 250 °C and 10 Pa, so the sort can change along the series. A product can fall back until its by-product leaves, or until a further step uses it up, which is assumed to take a second. An H atom that splits off an arriving molecule on a metal is assumed not to return. The layer is one packing in a small periodic cell, on an ideal slab, and a missing molecule repeats in every cell. A real layer has a range of gaps, and boundaries and dirt, and can spread aside to make room. A co-reactant can also change it, as by hydrolysing a silane's remaining ligands. So these numbers don't say whether a real film grows. No barrier in a layer has been checked against a measurement. Forty cases on layers were searched again, from another seed and with twice the effort. In r²SCAN+rVV10, 76 bound states moved by 0.06 eV on average (5% of the binding), and three were lower by 0.2 to 0.9 eV. 126 reactions' tops moved by 0.15 eV (13% of their mean distance from the gas's level): 12 were lower by 0.2 to 1.3 eV, and 14 higher by 0.2 to 1.0. So the fastest rate at 250 °C moved over a hundredfold on 17 of 75 faces. Both searches share their potentials and their rules for sites, and can miss the same path. These are calculated steps on ideal slabs, and no forecast of whether or where a film grows, even where the methods agree. A rule that we built on such steps called 22 of 50 published cases of selective deposition rightly (44%), where always saying “no selectivity” gets 25."], "members": [{"member": "bare Mo(110)", "r²SCAN+rVV10": -3.7, "rev-vdW-DF2": -2.66, "optB88-vdW": -3.06}, {"member": "bare TiN(100)", "r²SCAN+rVV10": -4.96, "rev-vdW-DF2": -4.0, "optB88-vdW": -4.38}, {"member": "bare W(110)", "r²SCAN+rVV10": -3.46, "rev-vdW-DF2": -2.57, "optB88-vdW": -2.95}], "agreement": {"margin": 0.1, "all methods": {"on_each_member's_sign": {"agree": 3, "disagree": 0}, "on_each_pair's_order": {"agree": 2, "disagree": 0, "too_close_to_tell": 1}}, "rev-vdW-DF2 against r²SCAN+rVV10": {"on_each_member's_sign": {"agree": 3, "disagree": 0}, "on_each_pair's_order": {"agree": 2, "disagree": 0, "too_close_to_tell": 1}, "mean_difference": 0.963, "mean_absolute_difference_as_percent_of_the_mean_size": 23.8, "mean_absolute_difference_in_changes_between_members_as_percent_of_their_mean_size": 10.0}, "optB88-vdW against r²SCAN+rVV10": {"on_each_member's_sign": {"agree": 3, "disagree": 0}, "on_each_pair's_order": {"agree": 3, "disagree": 0}, "mean_difference": 0.577, "mean_absolute_difference_as_percent_of_the_mean_size": 14.3, "mean_absolute_difference_in_changes_between_members_as_percent_of_their_mean_size": 8.7}}}]}